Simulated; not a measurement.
{"series": "The 180° wall on (11-20), the armchair inversion boundary, in AlN, on its own relaxed lattice, with a defect at (0.333, 0.667, 0) and (−0.667, −0.333, 0) of the non-polar parent's cell, in a supercell of 240 sites", "what_changes": "the defect", "about": "These values are gathered from the members' own records, and the series may have further members that aren't given here. A pair of members is compared in the methods that have both. The methods disagree on it if two put it in opposite orders, each by more than any stated margin, and it's otherwise too close to tell if one is within that margin. Signs are counted likewise. A percentage is null where the mean size is within the margin. Agreement between methods doesn't show that they're right.", "quantities": [{"quantity": "the defect's binding energy to the wall, in eV", "methods_and_checks": ["Plane-wave PAW DFT at 0 K in the DFT code. The structures are r²SCAN+rVV10's, and the other methods are single points on those, scaled to their own lattices. No measured binding energy was found. In cells of 1.5 to 2.25 times the area, those of 54 cases in wurtzites changed on average by 7% of their mean size (one more took another form), three in PbTiO₃ by 27% and nine in HfO₂ by 23%."], "members": [{"member": "B in place of Al paired with Sc in place of Al, neutral", "r²SCAN+rVV10": 0.25, "r²SCAN": 0.256, "PBEsol": 0.233, "LDA": 0.231, "HSE06": 0.254}, {"member": "Mg in place of Al paired with Hf in place of Al, neutral", "r²SCAN+rVV10": -0.01, "r²SCAN": -0.009, "PBEsol": 0.004, "LDA": 0.005, "HSE06": -0.002}, {"member": "Sc in place of Al paired with Sc in place of Al, neutral", "r²SCAN+rVV10": 0.03, "r²SCAN": 0.023, "PBEsol": 0.052, "LDA": 0.056, "HSE06": 0.036}], "agreement": {"margin": 0.02, "all methods": {"on_each_member's_sign": {"agree": 2, "disagree": 0, "too_close_to_tell": 1}, "on_each_pair's_order": {"agree": 3, "disagree": 0}}, "r²SCAN against r²SCAN+rVV10": {"on_each_member's_sign": {"agree": 2, "disagree": 0, "too_close_to_tell": 1}, "on_each_pair's_order": {"agree": 3, "disagree": 0}, "mean_difference": 0.0, "mean_absolute_difference_as_percent_of_the_mean_size": 4.8, "mean_absolute_difference_in_changes_between_members_as_percent_of_their_mean_size": 5.0}, "PBEsol against r²SCAN+rVV10": {"on_each_member's_sign": {"agree": 2, "disagree": 0, "too_close_to_tell": 1}, "on_each_pair's_order": {"agree": 3, "disagree": 0}, "mean_difference": 0.00633, "mean_absolute_difference_as_percent_of_the_mean_size": 18.3, "mean_absolute_difference_in_changes_between_members_as_percent_of_their_mean_size": 15.0}, "LDA against r²SCAN+rVV10": {"on_each_member's_sign": {"agree": 2, "disagree": 0, "too_close_to_tell": 1}, "on_each_pair's_order": {"agree": 3, "disagree": 0}, "mean_difference": 0.00733, "mean_absolute_difference_as_percent_of_the_mean_size": 20.7, "mean_absolute_difference_in_changes_between_members_as_percent_of_their_mean_size": 17.3}, "HSE06 against r²SCAN+rVV10": {"on_each_member's_sign": {"agree": 2, "disagree": 0, "too_close_to_tell": 1}, "on_each_pair's_order": {"agree": 3, "disagree": 0}, "mean_difference": 0.006, "mean_absolute_difference_as_percent_of_the_mean_size": 6.2, "mean_absolute_difference_in_changes_between_members_as_percent_of_their_mean_size": 1.5}}}, {"quantity": "the highest climb to pass the defect, in the harder direction, less the clean wall's barrier, in eV", "methods_and_checks": ["Plane-wave PAW DFT at 0 K in the DFT code. The structures are r²SCAN+rVV10's, and the other methods are single points on those, scaled to their own lattices. These barriers are for a periodic cell, and none has been checked against a measurement. In AlN eight defects' effects on one changed by 100% of their mean size, on average, in a cell of twice the area. The wall was held flat, so that all the rows of atoms in one plane reverse together. A wall that moves row by row meets lower barriers."], "members": [{"member": "B in place of Al paired with Sc in place of Al, neutral", "r²SCAN+rVV10": 0.25, "r²SCAN": 0.256, "PBEsol": 0.233, "LDA": 0.231, "HSE06": 0.254}, {"member": "Mg in place of Al paired with Hf in place of Al, neutral", "r²SCAN+rVV10": 0.078, "r²SCAN": 0.083, "PBEsol": 0.08, "LDA": 0.07, "HSE06": 0.085}, {"member": "Sc in place of Al paired with Sc in place of Al, neutral", "r²SCAN+rVV10": 0.134, "r²SCAN": 0.132, "PBEsol": 0.105, "LDA": 0.11, "HSE06": 0.121}], "agreement": {"margin": 0.02, "all methods": {"on_each_member's_sign": {"agree": 3, "disagree": 0}, "on_each_pair's_order": {"agree": 3, "disagree": 0}}, "r²SCAN against r²SCAN+rVV10": {"on_each_member's_sign": {"agree": 3, "disagree": 0}, "on_each_pair's_order": {"agree": 3, "disagree": 0}, "mean_difference": 0.003, "mean_absolute_difference_as_percent_of_the_mean_size": 2.8, "mean_absolute_difference_in_changes_between_members_as_percent_of_their_mean_size": 4.7}, "PBEsol against r²SCAN+rVV10": {"on_each_member's_sign": {"agree": 3, "disagree": 0}, "on_each_pair's_order": {"agree": 3, "disagree": 0}, "mean_difference": -0.0147, "mean_absolute_difference_as_percent_of_the_mean_size": 10.4, "mean_absolute_difference_in_changes_between_members_as_percent_of_their_mean_size": 18.0}, "LDA against r²SCAN+rVV10": {"on_each_member's_sign": {"agree": 3, "disagree": 0}, "on_each_pair's_order": {"agree": 3, "disagree": 0}, "mean_difference": -0.017, "mean_absolute_difference_as_percent_of_the_mean_size": 11.0, "mean_absolute_difference_in_changes_between_members_as_percent_of_their_mean_size": 9.3}, "HSE06 against r²SCAN+rVV10": {"on_each_member's_sign": {"agree": 3, "disagree": 0}, "on_each_pair's_order": {"agree": 3, "disagree": 0}, "mean_difference": -0.000667, "mean_absolute_difference_as_percent_of_the_mean_size": 5.2, "mean_absolute_difference_in_changes_between_members_as_percent_of_their_mean_size": 11.6}}}]}